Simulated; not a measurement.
{"formula": "Fr4Ag3F10", "space_group": "I4/mmm", "property": "orbital make-up of the electronic states", "method": {"name": "r²SCAN, with Löwdin's projections of the states", "program": "our DFT code", "known_error": "In our tests on 61 crystals, our DFT code and VASP agreed within 0.05 eV on a centre and 1 point on a share nine times in ten, but another choice of orbitals often changes a share by 10 to 60% of itself, and typically moves a centre by 0.1 eV, or by 0.3 for an early metal's d and 0.7 for a metal's p."}, "notes": ["Our DFT code projects the states on free atoms' orbitals, made orthogonal by Löwdin's method, and our own script averages over energy, so counts and shares are approximate.", "A shell's centre is the mean energy of the middle 80% of its filled states, over all its element's atoms, and its marks are the means around their 10% and 90% points. Its count includes its share of the bonds, so a formally empty shell has one too.", "What a shell has below the lowest energy that is counted, as in the 2s bands of N, O and F, is left out, so its count can be short.", "Energies are from the Fermi level, and states are counted down to −12 eV. A shell may have gaps between its marks, so its centre is a mean and needn't be a level. Weight in a distant band can pull a mark far out, and the centre too.", "Densities of states are of both spins, and are converged to about 5%, except beside narrow peaks and in dips. Those at the Fermi level are averaged over about 0.1 eV, so beside a steep edge they take in its tail.", "The empty d shell of Fr isn't projected on, though those of Ca, Sr and Ba are. So the other atoms' figures take in part of that weight, and can read up to about a fifth higher than they would beside one of those three.", "The rest of the states lies in shells that aren't named, such as most elements' outer s, or in no orbital, as between the atoms. Most metals' empty p shells aren't projected on, so their neighbours' counts and shares take in part of that weight.", "The values leave out spin–orbit coupling.", "The remaining notes are on the crystal's structure and ground state.", "Rough estimates, from structures that learned potentials relaxed, put some other structures of this formula higher, and DFT didn't calculate them.", "Nearly all the compounds of Fr from which the hull is built are copies of like elements' compounds, so a missing competing phase is likelier than usual.", "Without a U, r²SCAN can turn an insulating oxide or halide with moments into a metal.", "r²SCAN can give a metal moments that are too large, or that the real one lacks, and can choose the wrong order."], "caution": "The crystal's structure or ground state is in some doubt; see the notes after the results.", "structure": {"cell": {"a": 4.507, "c": 32.547}, "sites": [["Fr", "4e", 0, 0, 0.298], ["Fr", "4e", 0, 0, 0.4325], ["Ag", "2a", 0, 0, 0], ["Ag", "4e", 0, 0, 0.1355], ["F", "4c", 0, 0.5, 0], ["F", "4e", 0, 0, 0.0699], ["F", "4e", 0, 0, 0.201], ["F", "8g", 0, 0.5, 0.1367]], "relaxed_in": "r²SCAN", "starting_structure": "a guess, made by putting other elements into another crystal's structure, with its cell estimated from like compounds, by learned potentials and a fit to DFT's volumes"}, "values": {"filled_shells": {"Ag 4d": {"electrons_per_atom": 9.4, "centre_eV": -2.76, "lower_mark_eV": -5.1, "upper_mark_eV": -1.0}, "F 2p": {"electrons_per_atom": 5.7, "centre_eV": -3.16, "lower_mark_eV": -5.3, "upper_mark_eV": -1.7}}, "states_at_the_fermi_level_per_eV_per_atom": 0.22, "mean_states_per_eV_per_atom_in_ranges_from_the_fermi_level": {"−1.5 to 0 eV": 0.32, "−0.3 to 0 eV": 0.25, "0 to 0.3 eV": 0.24, "0 to 1.5 eV": 0.12}, "shares_at_the_fermi_level_percent": {"Ag 4d": 55, "F 2p": 43, "the rest": 2}, "states_at_the_fermi_level_per_eV_per_atom_of_its_element": {"Ag 4d": 0.67, "F 2p": 0.16}}, "ground_state": {"method": "r²SCAN", "program": "our DFT code", "energy_above_hull_meV_per_atom": 17, "magnetic_order": "ferromagnetic", "kind_of_order_is_decided_in_this_method": false}, "notes_on_the_results": {"notes": ["Within 1.5 eV of the Fermi level the density of states, per eV and atom and averaged over about 0.1 eV, is highest (1.01) at the lower end of that range. Within 1.5 eV of the Fermi level it is lowest (0.000) at the upper end of that range.", "The remaining notes are on the crystal's structure and ground state.", "The magnetic order is undecided, since the lowest states are too close to rank with confidence."]}, "run_times": {"this_property": ["Our DFT code, r²SCAN single point with density of states (17 atoms, 8×8×8 k-mesh, 15×15×15 k-mesh for the density of states, spin-polarised): 6.0 min on 16 vCPUs (Intel Xeon)."]}}